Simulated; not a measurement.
{"property": "binding of a point defect to a dislocation", "host": "Ru", "host_structure": "hcp", "dislocation": "prismatic ⟨a⟩ edge dislocation", "burgers_vector": "1/3⟨11-20⟩, 2.69 Å long", "line": "[0001]", "glide_plane": "{1-100}", "defect": "W in place of Ru", "series": ["Substitutes for Ru, and its vacancy, at the prismatic ⟨a⟩ edge dislocation in Ru, by defect", "W in place of Ru at the dislocations of Ru, by dislocation", "Substitutional W at the prismatic ⟨a⟩ edge dislocation in hcp elements, by host"], "definition": "The defect's energy in the perfect crystal less that at its best place found at the core, each over the same cell without it, so that a positive value means attraction. The defect is defined by the atoms added and removed, and may take any shape.", "cell": "A periodic cell of 648 atoms, 8.5 Å long along the line, has two straight dislocations of opposite sign. Each lies 21 Å from the nearest other, and the cell was strained to cancel its mean normal stresses across the line, which leaves shear stresses of up to 0.3 GPa. Like dislocations repeat every 37 Å on a glide plane, which makes a split or spread core narrower than a lone one. One dislocation takes the defect.", "method": "Plane-wave PAW DFT in our DFT code, at 0 K, with no vibrations or spin–orbit coupling. Every run has a cutoff of 330 eV (the middle of its fade, and below the program's default for many elements), with our DFT code's larger frozen core for Ru, and Gaussian smearing of 0.25 eV. PBEsol relaxed the structures, at its own lattice. The values in r²SCAN and RPBE are single points on those, scaled to each one's own volume. Each supercell's energy follows our DFT code's search for lower electronic states, magnetic ones included. The reference is a perfect supercell of 256 atoms with the same length along the line. Forces are under 0.02 eV/Å, with the atoms over 11 Å across the line from the defect held, on a 1×1×2 k-mesh that is shifted by a quarter step. Half-shifted meshes of 2×2×7 and 3×3×7 in the two cells, run from the same moments with no new search, change PBEsol's binding by -0.06 eV, which is added to each method's value. They also decide between places within 0.08 eV.", "search": "At the core the learned potential PET-MAD made 47 relaxations, from unlike sites and from random leaps. DFT relaxed 6 structures: the lowest of those and some sites picked for their strain or bonding. The perfect crystal was searched likewise, with 1 in DFT.", "known_errors": "This kind of calculation narrowly missed its check against measurements. r²SCAN gave 9 of 13 bindings within a factor of 1.5 (median error 18%), while H in Al, N in Fe, O in Ta and Ag in Al were 36 to 70% too weak. Differences between like cases had 13 of 16 signs right, but a median error of 53%, where 50% was allowed. That covers only the hosts Al, Fe, Ni, Cu, Ag, Ta and W. In a test with embedded-atom potentials, this cell bound a vacancy 27% more strongly in Mg and 57% more strongly in Zr than a cell over twice as wide. In 5 DFT repeats, a line at least half as long again changed the binding by 0.015 eV (3%) on average. In 11 random cases, a search twice as wide and from another seed changed none by over 0.03 eV (3%). On nine bindings in Al, Cu, Mo and W, eight of them in smaller cells, r²SCAN in VASP differed by 0.012 eV (2%) on average, and by at most 0.035 eV (9%). On 27 in Al, Nb and Ta it differed by 0.029 eV (4%) on average, and most for Fe, whose moments differed too: by 0.12 eV (14%) in Ta, and by 0.23 eV in Nb, where our DFT code found no binding. In 58 tests of r²SCAN, PBEsol and RPBE on small cells, these settings gave forces within 0.5% of those at 600 eV with the default cores.", "binding_energy_eV": {"PBEsol": 0.45, "r²SCAN": 0.45, "RPBE": 0.38}, "agreement": "All find attraction. They span 0.07 eV, or 16% of their mean size.", "by_place": {"about": "PBEsol's binding at each unlike place that it relaxed, on the relaxations' mesh, plus the finer meshes' change of the best place's binding. So the other rows can be 0.1 eV off.", "columns": ["x from the core's middle (Å)", "y", "the clean site's volume (% over the crystal's)", "nearest atoms", "binding (eV)"], "rows": [[0.6, 3.3, 9.2, "12 Ru at 2.57–3.11 Å", 0.45], [0.6, 2.1, 11.1, "10 Ru at 2.46–2.98 Å", 0.36], [-1.0, 1.3, 21.2, "12 Ru at 2.60–3.12 Å", 0.35], [-0.9, 5.7, 7.0, "12 Ru at 2.67–2.90 Å", 0.34], [16.1, 0.2, 0.0, "12 Ru at 2.64–2.71 Å", 0.01, "between the dislocations"], [0.4, -3.6, -5.0, "12 Ru at 2.59–2.67 Å", -0.26]]}, "structures_in_PBEsol": {"about": "Of the main states. Atoms are given in Å from the guest, with z along the line, and at the core y normal to {1-100}. The crystal's nearest neighbours are 2.66 Å apart. A Löwdin charge depends on its basis, and suits only a comparison of the two places.", "clean_core": {"atoms_unlike_the_crystal's_by_common_neighbour_analysis_in_4.25_ang_of_line": {"bcc": 1, "other": 9}}, "at_the_core": {"ang_from_the_core's_middle": 3.4, "side": "away from the extra half-plane (stretched)", "clean_site's_Voronoi_volume_percent_over_the_crystal's": 9.2, "nearest_atoms": "12 Ru at 2.57–3.11 Å", "ang_off_its_site": 0.04, "host_atoms_that_moved_over_0.3_bonds": 0, "Lowdin_charge_e": 0.24, "moment_added_to_the_cell_muB": 0.0, "atoms": ["W 0.00 0.00 0.00", "Ru 0.16 -1.40 2.15", "Ru 0.16 -1.40 -2.15", "Ru 1.46 0.89 -2.13", "Ru 1.46 0.89 2.13", "Ru -1.53 0.74 -2.14", "Ru -1.53 0.74 2.15", "Ru -1.75 -2.16 0.00", "Ru -1.48 2.36 0.00", "Ru 1.34 2.44 0.00", "Ru 1.80 -2.16 0.00", "Ru 2.95 0.23 0.00", "Ru -3.11 0.13 0.00", "Ru -0.09 3.14 -2.12", "Ru -0.09 3.14 2.12", "Ru 3.08 -1.28 2.12", "Ru 3.08 -1.28 -2.12"]}, "in_the_perfect_crystal": {"nearest_atoms": "12 Ru at 2.64–2.71 Å", "ang_off_its_site": 0.0, "host_atoms_that_moved_over_0.3_bonds": 0, "Lowdin_charge_e": 0.2, "moment_added_to_the_cell_muB": 0.0, "atoms": ["W 0.00 0.00 0.00", "Ru -1.35 -0.78 -2.13", "Ru -1.35 -0.78 2.13", "Ru 0.01 1.57 2.13", "Ru 1.36 -0.78 2.13", "Ru 0.01 1.57 -2.13", "Ru 1.36 -0.78 -2.14", "Ru -1.36 2.34 0.00", "Ru 1.35 -2.34 0.00", "Ru -2.70 0.01 0.00", "Ru -1.35 -2.35 0.00", "Ru 2.71 0.01 0.00", "Ru 1.36 2.34 0.00", "Ru -2.68 1.56 -2.12", "Ru 0.01 -3.10 2.12", "Ru -2.68 1.56 2.12", "Ru 0.01 -3.10 -2.12", "Ru 2.70 1.56 -2.12", "Ru 2.70 1.56 2.12"]}}, "run_times": ["PBEsol relaxation of the host alone in the dipole's cell, with a search for lower electronic states, in our DFT code (648 atoms): 195 s on one H200.", "a search of a defect's sites and shapes, with the learned potential PET-MAD, 2 runs (256 to 648 atoms): 72 to 149 s each on 16 vCPUs (Intel Xeon).", "PBEsol relaxation of the defect in the dipole's cell, with a search for lower electronic states, in our DFT code, 6 runs (648 atoms): 146 to 158 s each on one H200.", "PBEsol single point of the host alone in the dipole's cell, on a finer mesh, in our DFT code (648 atoms): 81 s on one H200.", "PBEsol single point of the defect in the dipole's cell, on a finer mesh, in our DFT code (648 atoms): 82 s on one H200.", "r²SCAN single point of the defect in the dipole's cell, with a search for lower electronic states, in our DFT code (648 atoms): 257 s on one H200.", "r²SCAN single point of the host alone in the dipole's cell, with a search for lower electronic states, in our DFT code (648 atoms): 259 s on one H200.", "RPBE single point of the defect in the dipole's cell, with a search for lower electronic states, in our DFT code (648 atoms): 139 s on one H200.", "RPBE single point of the host alone in the dipole's cell, with a search for lower electronic states, in our DFT code (648 atoms): 136 s on one H200.", "PBEsol relaxation of the host alone in the perfect supercell, with a search for lower electronic states, in our DFT code (256 atoms): 602 s on 16 vCPUs (AMD EPYC).", "PBEsol relaxation of the defect in the perfect supercell, with a search for lower electronic states, in our DFT code (256 atoms): 760 s on 16 vCPUs (AMD EPYC).", "PBEsol single point of the host alone in the perfect supercell, on a finer mesh, in our DFT code (256 atoms): 25 s on one H200.", "PBEsol single point of the defect in the perfect supercell, on a finer mesh, in our DFT code (256 atoms): 27 s on one H100.", "r²SCAN single point of the defect in the perfect supercell, with a search for lower electronic states, in our DFT code (256 atoms): 988 s on 16 vCPUs (AMD EPYC).", "r²SCAN single point of the host alone in the perfect supercell, with a search for lower electronic states, in our DFT code (256 atoms): 907 s on 16 vCPUs (AMD EPYC).", "RPBE single point of the defect in the perfect supercell, with a search for lower electronic states, in our DFT code (256 atoms): 561 s on 16 vCPUs (AMD EPYC).", "RPBE single point of the host alone in the perfect supercell, with a search for lower electronic states, in our DFT code (256 atoms): 582 s on 16 vCPUs (AMD EPYC)."]}